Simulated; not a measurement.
{"material": "R-3c Fe₂O₃(0001) on Fm-3m GeTe(111)", "family": "junctions of semiconductors and insulators", "design": {"substrate": "GeTe Fm-3m", "film": "Fe2O3", "fit": 1}, "method": "One abrupt interface between two stoichiometric slabs in vacuum, at 0 K, with the film strained to the substrate. Indices are on the axes of each space group's standard setting. Each crystal was relaxed beforehand in r²SCAN+rVV10 in VASP. The learned potential PET-MAD ranked its faces and endings, and with D3 chose the arrangement, and but for magnetic metals and some other magnets set the film's thinning and inner displacements and each slab's far face, which DFT holds as they are. r²SCAN+rVV10 in our DFT code (PAW, 480 eV, dipole correction) relaxed up to 6 Å on each side of the interface, and the same atoms of each slab alone, for up to three pairs of endings. The values are those of the pair with the highest work of separation less the cost of its two cuts, which is the potential's less what the bare slabs gain in DFT. Band edges are those of the unstrained bulk crystals in HSE06, plus any spin–orbit shift from r²SCAN in VASP, lined up by the atoms' potentials in each slab's middle, and followed to the interface along any field there.", "check_against_measurements": {"summary": "The valence offsets were compared with published measurements on 103 pairs, whatever face was measured, and the conduction offsets on 40, many of them derived from measured gaps. They were 0.91 and 0.93 eV off (root mean square). Half of the valence offsets were within 0.38 eV, but 19 missed by over 1 eV, and the worst by 3.9 eV. Sorted afterwards, those with a face that is said to be made neutral by a partly filled plane, or with a warning of a field, did no better than predicting no change, and those with a gap of over 6 eV were about 1.2 eV off. The work and the dipole are unchecked. About a fifth of the library was added after this comparison: most of its magnets, ordered alloys and semimetals, every crystal of over 24 atoms, and those with Pr, Nd or a noble gas.", "properties": {"valence offset": {"bar": "missed, with a mean error in a change of 0.92 eV, against a bar of 0.35 and 1.76 for predicting no change", "least_change_taken_as_resolved": "0.95 eV"}, "conduction offset": {"bar": "missed, with a mean error in a change of 0.70 eV, against a bar of 0.35 and 1.42 for predicting no change", "least_change_taken_as_resolved": "0.95 eV"}}}, "known_limit": "Our DFT code often warns that a k-mesh, which is shifted off Γ, lacks the crystal's symmetry. For 107 bulk crystals with that warning, the HSE06 gaps were within 0.1 eV of VASP's. Its effect on the slabs is untested.", "warnings": ["Spin–orbit coupling may close or invert GeTe's gap, which these edges don't allow for, so they may be out by a few tenths of an eV.", "HSE06 can miss a magnet's gap by over 1 eV. It makes those of iron(III)'s and chromium(III)'s oxides too wide, and those of manganese(II)'s compounds too narrow.", "Nothing tests how far the two crystals would react in time, or whether this interface could be grown. Other faces, endings or oxygen contents can give very different values."], "caution": "Some of these results are doubtful; see the notes after them.", "substrate": {"formula": "GeTe", "space_group": "Fm-3m", "lattice_lengths_A": [5.945, 5.945, 5.945], "face": "(111)", "cells_in_the_ending": 2, "outer_planes_before_relaxing": "Ge, Te₂ at 1.7 Å", "on_the_relaxed_bare_face": "each element's outermost atom lies at a depth of 0.0 Å for Ge and 1.3 Å for Te", "hse06_gap_eV": 0.28, "r2scan_rvv10_gap_without_spin_orbit_coupling_eV": 0.12, "spin_orbit_coupling_included": true, "bare_ionisation_energy_eV": 4.44, "bare_electron_affinity_eV": 4.16}, "film": {"formula": "Fe2O3", "space_group": "R-3c", "lattice_lengths_A": [4.993, 4.993, 13.698], "face": "(0001)", "cells_in_the_ending": 1, "outer_planes_before_relaxing": "Fe, O₃ at 0.8 Å, Fe at 1.7 Å, Fe at 2.3 Å", "on_the_relaxed_bare_face": "each element's outermost atom lies at a depth of 0.0 Å for Fe and 0.5 Å for O", "space_group_note": "The group is that without the spins. The cell was relaxed in a magnetic order of lower symmetry.", "note": "The lattice lengths are the unstrained crystal's, and the bare levels the strained film's.", "hse06_gap_eV": 3.44, "r2scan_rvv10_gap_without_spin_orbit_coupling_eV": 1.54, "spin_orbit_coupling_included": false, "bare_ionisation_energy_eV": 5.29, "bare_electron_affinity_eV": 1.84}, "fit": "3 cells of Fe₂O₃(0001) on 4 of GeTe(111), with [1-100] along [01-1], in 61.2 Å² and 206 atoms; the film is strained by −2.8% and −2.8% in the plane and +1.8% along its normal", "values": {"valence_offset_eV": -2.38, "conduction_offset_eV": 0.78, "work_of_separation_J_per_m2": 1.15, "shortest_distance_across_A": 1.94, "interface_dipole_eV": -1.53, "alignment": "straddling (type I), with the lower conduction edge in GeTe and the higher valence edge in GeTe"}, "standard_errors": {}, "definitions": {"valence_offset_eV": "The film's valence edge less the substrate's.", "conduction_offset_eV": "The film's conduction edge less the substrate's.", "work_of_separation_J_per_m2": "The energy to part the interface into two relaxed slabs, with the film still strained.", "shortest_distance_across_A": "The shortest distance between an atom of the substrate and one of the film.", "interface_dipole_eV": "How far joining raises the film's levels against the substrate's, from where a common vacuum level puts them."}, "search": ["the learned potential PET-MAD, with D3's dispersion, relaxed 32 placings, and has a work of separation of 0.92 J/m² for this one", "GeTe(111) is made neutral by a partly filled outer plane, and ends, before relaxing and in 2 cells of its face, in Ge, Te₂ at 1.7 Å", "Fe₂O₃ ends, before relaxing and in one cell of its face, in Fe, O₃ at 0.8 Å, Fe at 1.7 Å, Fe at 2.3 Å", "the potential has no spin, and was given Ga in place of Fe"], "other_endings": [], "bonding": "shortest distance across 1.94 Å (O–Ge, the film's atom first); contacts within 1.17 times their covalent radii and 0.7 Å of both atoms' shortest: O–Ge 4.9 per nm² at 1.94–1.95 Å, Fe–Ge 1.6 per nm² at 2.43 Å, Fe–Te 3.3 per nm² at 2.77–2.83 Å", "magnetism": ["bulk Fe₂O₃ is antiferromagnetic, with 3.9 µB on Fe, which came lowest from 10 collinear starts in VASP's r²SCAN before it was relaxed, by 102 meV for each magnetic atom; longer and non-collinear orders weren't tried, and the real crystal's may differ", "in our DFT code's spheres, which differ from VASP's, its magnetic atoms nearest the interface have 3.2 to 3.3 µB on Fe, against 3.3 µB on Fe at the bare face; inside the slab they have 3.6 µB on Fe", "Fe₂O₃'s cells are counted as magnetic ones, and its slab's moments needn't cancel", "with spins started as in the bulk, the joined cell has −0.1 µB, and its parts 0.0"], "moments_of_the_structures_atoms_bohr_magnetons": [0.0, 0.0, 0.0, 0.0, 0.0, 0.0, 0.0, 0.0, 0.0, 0.0, 0.0, 0.01, 0.0, 0.0, 0.0, 0.0, 0.0, 0.01, 0.01, 0.01, 0.01, 0.01, 0.02, 0.01, -0.0, 0.02, 0.03, 0.01, 0.0, 0.0, 0.0, 0.0, 0.0, 0.0, 0.0, 0.0, 0.0, 0.0, 0.0, 0.0, 0.0, 0.0, 0.0, 0.0, 0.0, 0.01, 0.01, 0.0, 0.01, 0.01, 0.01, 0.01, 0.01, 0.07, 0.04, -0.01, 3.26, -0.02, -0.02, -0.02, -3.57, -3.68, 0.02, 0.02, 0.02, 3.61, 3.64, -0.0, -0.0, -0.0, -3.64, -3.64, 0.0, 0.0, 0.0, 3.64, 3.64, -0.0, -0.0, -0.0, -3.64, -3.64, 0.0, 0.0, 0.0, 3.64, 3.64, -0.0, -0.0, -0.0, -3.64, -3.65, 0.0, 0.01, 0.0, 3.64, 3.62, 0.01, 0.01, -0.04, -3.68, -3.59, -0.02, -0.02, -0.04, 3.34, 3.26, -0.02, -0.02, -0.02, -3.57, -3.68, 0.02, 0.02, 0.02, 3.61, 3.64, -0.0, -0.0, -0.0, -3.64, -3.64, 0.0, 0.0, 0.0, 3.64, 3.64, -0.0, -0.0, -0.0, -3.64, -3.64, 0.0, 0.0, 0.0, 3.64, 3.64, -0.0, -0.0, -0.0, -3.64, -3.65, 0.01, 0.0, 0.0, 3.63, 3.63, 0.01, 0.01, 0.01, -3.68, -3.6, -0.01, -0.01, 0.02, 3.34, 3.26, -0.02, -0.02, -0.02, -3.57, -3.68, 0.02, 0.02, 0.02, 3.61, 3.64, -0.0, -0.0, -0.0, -3.64, -3.64, 0.0, 0.0, 0.0, 3.64, 3.64, -0.0, -0.0, -0.0, -3.64, -3.64, 0.0, 0.0, 0.0, 3.64, 3.64, -0.0, -0.0, -0.0, -3.64, -3.65, 0.01, 0.0, 0.01, 3.64, 3.63, -0.04, -0.03, 0.01, -3.57, -3.58, -0.02, -0.01, -0.03, 3.17], "structure": {"cell_A": [[4.204, 7.281, 0.0], [-8.407, 0.0, 0.0], [0.0, 0.0, 60.48]], "symbols": "Ge Te Te Ge Ge Te Te Ge Ge Te Te Ge Ge Te Te Ge Ge Te Te Ge Ge Te Te Ge Ge Te Te Ge Ge Te Te Ge Ge Te Te Ge Ge Te Te Ge Ge Te Te Ge Ge Te Te Ge Ge Te Te Ge Ge Te Te Ge Fe O O O Fe Fe O O O Fe Fe O O O Fe Fe O O O Fe Fe O O O Fe Fe O O O Fe Fe O O O Fe Fe O O O Fe Fe O O O Fe Fe O O O Fe Fe O O O Fe Fe O O O Fe Fe O O O Fe Fe O O O Fe Fe O O O Fe Fe O O O Fe Fe O O O Fe Fe O O O Fe Fe O O O Fe Fe O O O Fe Fe O O O Fe Fe O O O Fe Fe O O O Fe Fe O O O Fe Fe O O O Fe Fe O O O Fe Fe O O O Fe Fe O O O Fe Fe O O O Fe Fe O O O Fe", "substrate_atoms": 56, "positions_from_the_learned_potential_A": [[-2.09, 6.06, 6.83], [-4.19, 4.82, 8.2], [-2.1, 1.15, 8.22], [0.01, 0.04, 9.75], [-2.1, 3.71, 10.27], [-2.1, 6.01, 11.82], [-4.2, 2.41, 11.73], [-2.1, 1.21, 13.5], [-0.0, 4.85, 13.5], [-4.2, 7.28, 15.22], [-2.1, 3.64, 15.22], [-4.2, 2.43, 16.93], [-2.1, 6.07, 16.93], [-2.1, 1.21, 18.65], [-0.0, 4.85, 18.65], [-2.1, 3.64, 20.37], [4.2, 7.28, 20.37], [-4.2, 2.43, 22.08], [-2.1, 6.07, 22.08], [-4.2, 4.85, 23.8], [-2.1, 1.21, 23.8], [-2.17, 3.6, 25.46], [-8.38, 0.04, 25.61], [-2.19, 6.17, 27.51], [-4.07, 2.48, 27.28], [-4.2, 4.88, 28.85], [-2.1, 1.22, 28.97], [-2.13, 3.67, 29.96], [2.12, 6.06, 6.83], [0.01, 4.82, 8.2], [-6.3, 1.15, 8.22], [-4.2, 0.04, 9.75], [2.11, 3.71, 10.27], [2.1, 6.01, 11.82], [0.0, 2.41, 11.73], [-6.31, 1.21, 13.5], [-4.2, 4.85, 13.5], [0.0, 7.28, 15.22], [-6.31, 3.64, 15.22], [0.0, 2.43, 16.93], [2.1, 6.07, 16.93], [-6.31, 1.21, 18.65], [-4.2, 4.85, 18.65], [2.1, 3.64, 20.37], [-0.0, 7.28, 20.37], [0.0, 2.43, 22.08], [2.1, 6.07, 22.08], [0.0, 4.85, 23.8], [-6.31, 1.21, 23.8], [2.1, 3.71, 25.45], [0.06, 7.26, 25.43], [2.06, 6.05, 26.92], [0.07, 2.22, 27.58], [0.12, 5.0, 29.42], [-6.51, 1.02, 29.31], [-5.89, 3.34, 31.36], [-0.3, 3.27, 53.65], [2.42, 6.62, 53.46], [-0.36, 1.53, 53.46], [-2.96, 1.66, 53.46], [-7.31, 0.84, 52.51], [-1.7, 0.84, 52.18], [1.11, 2.35, 51.16], [-0.21, 0.1, 51.16], [-6.01, 0.08, 51.16], [-4.5, 5.7, 50.28], [-7.31, 0.84, 49.74], [-0.29, 1.81, 48.87], [-3.24, 1.58, 48.87], [-5.77, 1.56, 48.87], [-1.7, 0.84, 48.02], [-0.3, 3.27, 47.41], [-1.71, 2.31, 46.56], [-2.96, 0.1, 46.56], [-0.43, 0.12, 46.56], [-7.31, 0.84, 45.68], [-1.7, 0.84, 45.1], [-3.09, 6.66, 44.23], [-6.05, 1.58, 44.23], [-0.17, 1.56, 44.22], [-4.5, 5.7, 43.37], [-7.31, 0.84, 42.76], [3.89, 7.16, 41.91], [-1.56, 2.53, 41.91], [0.97, 2.55, 41.91], [-1.7, 0.84, 41.03], [-0.3, 3.27, 40.45], [2.51, 6.66, 39.58], [-0.44, 1.58, 39.58], [-2.97, 1.56, 39.58], [-7.31, 0.84, 38.73], [-1.7, 0.84, 38.12], [1.09, 2.31, 37.26], [-0.16, 0.1, 37.26], [-6.03, 0.12, 37.26], [-4.5, 5.7, 36.42], [-7.32, 0.82, 35.86], [-0.28, 1.77, 34.96], [-3.22, 1.6, 34.93], [-5.79, 1.58, 34.97], [-1.7, 0.84, 33.92], [-0.26, 3.26, 33.66], [-1.57, 2.33, 32.76], [-3.08, 0.2, 32.61], [-0.44, 0.02, 32.62], [-7.32, 0.7, 32.0], [-4.5, 0.84, 53.65], [-1.78, 4.2, 53.46], [-0.36, 6.38, 53.46], [-2.96, 6.52, 53.46], [1.1, 5.7, 52.51], [-1.7, 5.7, 52.18], [1.11, 7.2, 51.16], [-0.21, 4.96, 51.16], [2.4, 4.93, 51.16], [-0.3, 3.27, 50.28], [1.1, 5.7, 49.74], [-0.29, 6.66, 48.87], [-3.24, 6.44, 48.87], [2.63, 6.42, 48.87], [-1.7, 5.7, 48.02], [-4.5, 0.84, 47.41], [-1.71, 7.16, 46.56], [-2.96, 4.96, 46.56], [-0.43, 4.98, 46.56], [1.1, 5.7, 45.68], [-1.7, 5.7, 45.1], [1.11, 4.24, 44.23], [2.36, 6.44, 44.23], [-0.17, 6.42, 44.22], [-0.3, 3.27, 43.37], [1.1, 5.7, 42.76], [-0.31, 4.73, 41.91], [-5.76, 0.1, 41.91], [-3.23, 0.12, 41.91], [-1.7, 5.7, 41.03], [-4.5, 0.84, 40.45], [-1.69, 4.24, 39.58], [-0.44, 6.44, 39.58], [-2.97, 6.42, 39.58], [1.1, 5.7, 38.73], [-1.7, 5.7, 38.12], [1.09, 7.16, 37.26], [-0.16, 4.96, 37.26], [2.37, 4.98, 37.26], [-0.31, 3.27, 36.43], [1.08, 5.73, 35.86], [-0.32, 6.64, 34.98], [-3.22, 6.43, 35.0], [2.59, 6.45, 34.92], [-1.72, 5.71, 33.99], [-4.51, 0.85, 33.61], [-1.63, 7.22, 32.69], [-3.08, 5.03, 32.76], [-0.46, 4.86, 32.76], [0.88, 5.81, 32.03], [-4.5, 5.7, 53.65], [-5.98, 1.77, 53.46], [-4.56, 3.95, 53.46], [1.24, 4.09, 53.46], [-3.1, 3.27, 52.51], [-5.9, 3.27, 52.18], [-3.09, 4.78, 51.16], [-4.41, 2.53, 51.16], [-1.8, 2.51, 51.16], [-4.5, 0.84, 50.28], [-3.1, 3.27, 49.74], [-4.49, 4.24, 48.87], [0.96, 4.01, 48.87], [-1.57, 3.99, 48.87], [-5.9, 3.27, 48.02], [-4.5, 5.7, 47.41], [2.49, 4.73, 46.56], [1.24, 2.53, 46.56], [-4.63, 2.55, 46.56], [-3.1, 3.27, 45.68], [-5.9, 3.27, 45.1], [-3.09, 1.81, 44.23], [-1.84, 4.01, 44.23], [-4.37, 3.99, 44.22], [-4.5, 0.84, 43.37], [-3.1, 3.27, 42.76], [-4.51, 2.31, 41.91], [2.64, 4.96, 41.91], [-3.23, 4.98, 41.91], [-5.9, 3.27, 41.03], [-4.5, 5.7, 40.45], [-5.89, 1.81, 39.58], [-4.64, 4.01, 39.58], [1.23, 3.99, 39.58], [-3.1, 3.27, 38.73], [-5.9, 3.27, 38.12], [-3.11, 4.73, 37.26], [-4.36, 2.53, 37.26], [-1.83, 2.55, 37.26], [-4.5, 0.84, 36.41], [-3.07, 3.27, 35.86], [-4.51, 4.22, 34.99], [1.01, 4.01, 34.98], [-1.57, 4.04, 35.02], [-5.89, 3.26, 34.23], [-4.54, 5.72, 33.61], [2.42, 4.81, 32.57], [1.25, 2.52, 32.57], [-4.61, 2.61, 32.63], [-2.92, 3.34, 32.19]], "relaxed_positions_A": [[-2.09, 6.06, 6.83], [-4.19, 4.82, 8.2], [-2.1, 1.15, 8.22], [0.01, 0.04, 9.75], [-2.1, 3.71, 10.27], [-2.1, 6.01, 11.82], [-4.2, 2.41, 11.73], [-2.1, 1.21, 13.5], [0.0, 4.85, 13.5], [-4.2, 7.28, 15.22], [-2.1, 3.64, 15.22], [-4.2, 2.43, 16.93], [-2.1, 6.07, 16.93], [-2.1, 1.21, 18.65], [0.0, 4.85, 18.65], [-2.1, 3.64, 20.37], [4.2, 7.28, 20.37], [-4.2, 2.43, 22.08], [-2.1, 6.07, 22.08], [-4.2, 4.85, 23.8], [-2.1, 1.21, 23.8], [-2.15, 3.62, 25.5], [-8.37, 0.04, 25.59], [-2.18, 6.14, 27.4], [-4.06, 2.5, 27.25], [-4.21, 4.89, 28.83], [-2.11, 1.21, 28.95], [-2.1, 3.69, 29.93], [2.12, 6.06, 6.83], [0.01, 4.82, 8.2], [-6.3, 1.15, 8.22], [-4.2, 0.04, 9.75], [2.11, 3.71, 10.27], [2.1, 6.01, 11.82], [0.0, 2.41, 11.73], [-6.31, 1.21, 13.5], [-4.2, 4.85, 13.5], [0.0, 7.28, 15.22], [-6.31, 3.64, 15.22], [0.0, 2.43, 16.93], [2.1, 6.07, 16.93], [-6.31, 1.21, 18.65], [-4.2, 4.85, 18.65], [2.1, 3.64, 20.37], [0.0, 7.28, 20.37], [0.0, 2.43, 22.08], [2.1, 6.07, 22.08], [0.0, 4.85, 23.8], [-6.31, 1.21, 23.8], [2.09, 3.67, 25.49], [0.01, 7.27, 25.47], [2.09, 6.07, 26.93], [0.1, 2.22, 27.57], [0.12, 5.0, 29.28], [-6.46, 0.99, 29.24], [-5.92, 3.33, 31.31], [-0.31, 3.27, 53.74], [2.42, 6.62, 53.54], [-0.37, 1.53, 53.55], [-2.97, 1.66, 53.54], [-7.31, 0.85, 52.6], [-1.71, 0.85, 52.27], [1.11, 2.35, 51.25], [-0.21, 0.1, 51.25], [-6.01, 0.08, 51.25], [-4.51, 5.7, 50.36], [-7.31, 0.84, 49.83], [-0.29, 1.81, 48.96], [-3.25, 1.58, 48.96], [-5.78, 1.57, 48.96], [-1.71, 0.84, 48.11], [-0.31, 3.27, 47.5], [-1.72, 2.31, 46.64], [-2.97, 0.1, 46.64], [-0.43, 0.12, 46.64], [-7.31, 0.85, 45.77], [-1.71, 0.84, 45.19], [-3.1, 6.66, 44.31], [-6.05, 1.58, 44.31], [-0.18, 1.57, 44.31], [-4.51, 5.7, 43.46], [-7.31, 0.85, 42.85], [3.89, 7.16, 42.0], [-1.56, 2.53, 42.0], [0.97, 2.55, 42.0], [-1.71, 0.85, 41.12], [-0.3, 3.27, 40.54], [2.51, 6.66, 39.67], [-0.45, 1.58, 39.67], [-2.98, 1.57, 39.67], [-7.31, 0.84, 38.81], [-1.71, 0.85, 38.2], [1.08, 2.31, 37.35], [-0.16, 0.1, 37.35], [-6.04, 0.12, 37.35], [-4.51, 5.7, 36.47], [-7.33, 0.83, 35.88], [-0.31, 1.75, 34.98], [-3.2, 1.6, 34.95], [-5.81, 1.61, 35.02], [-1.7, 0.84, 33.94], [-0.26, 3.27, 33.62], [-1.6, 2.35, 32.71], [-3.09, 0.13, 32.61], [-0.4, 0.03, 32.61], [-7.32, 0.71, 31.85], [-4.51, 0.85, 53.74], [-1.79, 4.2, 53.54], [-0.37, 6.38, 53.55], [-2.97, 6.52, 53.54], [1.1, 5.7, 52.6], [-1.71, 5.7, 52.27], [1.11, 7.2, 51.25], [-0.21, 4.96, 51.25], [2.39, 4.94, 51.25], [-0.31, 3.27, 50.36], [1.1, 5.7, 49.83], [-0.29, 6.66, 48.96], [-3.25, 6.44, 48.96], [2.63, 6.42, 48.96], [-1.71, 5.7, 48.11], [-4.51, 0.85, 47.5], [-1.72, 7.16, 46.64], [-2.97, 4.96, 46.64], [-0.43, 4.98, 46.64], [1.1, 5.7, 45.77], [-1.71, 5.7, 45.19], [1.11, 4.24, 44.31], [2.36, 6.44, 44.31], [-0.18, 6.42, 44.31], [-0.31, 3.27, 43.46], [1.1, 5.7, 42.85], [-0.32, 4.73, 42.0], [-5.77, 0.1, 42.0], [-3.24, 0.12, 42.0], [-1.71, 5.7, 41.12], [-4.51, 0.84, 40.54], [-1.7, 4.24, 39.67], [-0.45, 6.44, 39.67], [-2.98, 6.42, 39.67], [1.1, 5.7, 38.81], [-1.71, 5.7, 38.2], [1.08, 7.16, 37.35], [-0.16, 4.96, 37.35], [2.37, 4.98, 37.35], [-0.3, 3.28, 36.48], [1.09, 5.72, 35.88], [-0.33, 6.63, 35.01], [-3.21, 6.44, 35.01], [2.58, 6.46, 34.96], [-1.72, 5.71, 34.01], [-4.52, 0.83, 33.58], [-1.7, 7.25, 32.68], [-3.07, 4.98, 32.73], [-0.4, 4.91, 32.73], [0.91, 5.78, 31.88], [-4.51, 5.7, 53.74], [-5.99, 1.77, 53.54], [-4.57, 3.95, 53.55], [1.24, 4.09, 53.54], [-3.11, 3.27, 52.6], [-5.91, 3.27, 52.27], [-3.09, 4.78, 51.25], [-4.42, 2.53, 51.25], [-1.81, 2.51, 51.25], [-4.51, 0.84, 50.36], [-3.11, 3.27, 49.83], [-4.5, 4.24, 48.96], [0.95, 4.01, 48.96], [-1.58, 3.99, 48.96], [-5.91, 3.27, 48.11], [-4.51, 5.7, 47.5], [2.49, 4.73, 46.64], [1.24, 2.53, 46.64], [-4.64, 2.55, 46.64], [-3.11, 3.27, 45.77], [-5.91, 3.27, 45.19], [-3.1, 1.81, 44.31], [-1.85, 4.01, 44.31], [-4.38, 3.99, 44.31], [-4.51, 0.84, 43.46], [-3.11, 3.27, 42.85], [-4.52, 2.31, 42.0], [2.64, 4.96, 42.0], [-3.24, 4.98, 42.0], [-5.91, 3.27, 41.12], [-4.51, 5.7, 40.54], [-5.9, 1.81, 39.67], [-4.65, 4.01, 39.67], [1.23, 3.99, 39.67], [-3.11, 3.27, 38.81], [-5.91, 3.27, 38.2], [-3.12, 4.73, 37.35], [-4.37, 2.53, 37.35], [-1.84, 2.55, 37.35], [-4.51, 0.85, 36.47], [-3.08, 3.26, 35.88], [-4.52, 4.19, 35.02], [1.02, 4.01, 35.03], [-1.59, 4.04, 35.02], [-5.9, 3.27, 34.16], [-4.55, 5.73, 33.58], [2.43, 4.81, 32.56], [1.2, 2.51, 32.51], [-4.65, 2.55, 32.58], [-2.98, 3.3, 32.16]], "largest_force_eV_per_A": 0.047}, "notes_on_the_results": {"warnings": ["GeTe's bare levels, and so the dipole, are those of its partly filled plane, and may be far from a real surface's. So may the line-up, where the crystals hardly bond.", "The slab of Fe₂O₃ carries a field, by which its levels are put 0.15 eV lower at the interface than in its middle. The values are less sure for that.", "In the slab of Fe₂O₃, the elements' potentials have shifted from the bulk's by amounts that differ by 0.27 eV, and their mean places its edges.", "Alone, the slab of Fe₂O₃ has states deep in its gap, as a face that isn't fully reconstructed does. Its bare levels, the dipole and the work may therefore be far from a real surface's, and so may the line-up where the crystals hardly bond."]}, "run_times": ["structure search with the learned potential PET-MAD and D3 (206 atoms): 624 s on 16 vCPUs (AMD EPYC).", "r²SCAN+rVV10 potentials and edges of a bulk crystal in our DFT code, 2 runs (2 to 10 atoms): 3 to 8 s each on 16 vCPUs (AMD EPYC).", "HSE06 band edges of a bulk crystal in our DFT code, 2 runs (2 to 10 atoms): 5 to 16 s each on 16 vCPUs (AMD EPYC).", "r²SCAN+rVV10 relaxation of a slab in our DFT code, 3 runs (56 to 206 atoms): 189 to 2,116 s each on 16 vCPUs (AMD EPYC, Intel Xeon).", "r²SCAN+rVV10 single point of a slab in our DFT code, 3 runs (56 to 206 atoms): 20 to 442 s each on 16 vCPUs (AMD EPYC, Intel Xeon)."]}